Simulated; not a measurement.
{"material": "Pnma Ni₂Si(100) on Pna2₁ LiB₃O₅(100)", "family": "metals on semiconductors and insulators", "design": {"substrate": "LiB3O5", "film": "Ni2Si", "fit": 1}, "method": "One abrupt interface between two stoichiometric slabs in vacuum, at 0 K, with the film strained to the substrate. Indices are on the axes of each space group's standard setting. Each crystal was relaxed beforehand in r²SCAN+rVV10 in VASP. The learned potential PET-MAD ranked its faces and endings, and with D3 chose the arrangement, and but for magnetic metals and some other magnets set the film's thinning and inner displacements and each slab's far face, which DFT holds as they are. r²SCAN+rVV10 in our DFT code (PAW, 480 eV, dipole correction) relaxed up to 6 Å on each side of the interface, and the same atoms of each slab alone, for up to three pairs of endings. The values are those of the pair with the highest work of separation less the cost of its two cuts, which is the potential's less what the bare slabs gain in DFT. Band edges are those of the unstrained bulk crystals in HSE06, plus any spin–orbit shift from r²SCAN in VASP, lined up by the atoms' potentials in each slab's middle, and followed to the interface along any field there.", "check_against_measurements": {"summary": "The barriers were compared with published measurements on 249 pairs, whatever face was measured and with a pair's two barriers related by its measured gap, and were 0.45 eV off for electrons and 0.53 for holes (root mean square), with the largest misses on wide gaps. Their differences between two substrates under one metal beat predicting none, though for electrons only narrowly without the gaps of over 5 eV, but those between two metals on one substrate didn't: they were 0.44 eV off against 0.38, though 70% of those measured at 0.2 eV or more had the right sign. The works were compared with those of 62 pairs, mostly from liquid drops on ceramics or glass and then raised by 28% (the median by which the solid metals' calculated surface energies exceed their liquids' measured surface tensions), and were 0.76 J/m² too high on average, most of all on nitrides, SiC and diamond, and their differences were worse than predicting none (1.04 against 0.54 J/m²). The dipole is unchecked. Where two metals' barriers were calculated to differ by 0.65 eV or more, the measured difference was typically a third of that, so a ranking of metals is the calculation's, and may not hold in real contacts. The 25 electron barriers that were calculated at 0.6 eV or less, with 1.5 eV or more for holes, were 0.5 eV too low on average. About a fifth of the library was added after this comparison: most of its magnets, ordered alloys and semimetals, every crystal of over 24 atoms, and those with Pr, Nd or a noble gas. Eleven electron barriers with those metals, seven of them Cr's, were then 0.77 eV off, or 0.43 without Cr on BN, which was 2.2 eV too low. Three more were stopped unfinished.", "properties": {"electron barrier": {"bar": "missed, with an error in a change of substrate of 0.63 eV, against a bar of 0.40 and 1.31 for predicting no change", "least_change_taken_as_resolved": "0.65 eV"}, "hole barrier": {"bar": "missed, with an error in a change of substrate of 0.80 eV, against a bar of 0.40 and 1.71 for predicting no change", "least_change_taken_as_resolved": "0.8 eV"}}, "failed": {"a barrier's change between two metals on one substrate": "an error of 0.44 eV, against a bar of 0.40 and 0.38 for predicting no change", "work of separation": "an error in a change of 1.04 J/m², against a bar of 0.45 and 0.54 for predicting no change"}}, "known_limit": "Against measurements of liquid metals on crystals with a gap, this method's works of separation did worse than predicting no change. They are those of ideal, clean faces, and can be many times the measured ones, above all on diamond, SiC and nitrides.", "warnings": ["Only those faces of LiB₃O₅ that have small cells were tried, so it may have one of lower energy.", "Nothing tests how far the two crystals would react in time, or whether this interface could be grown. Other faces, endings or oxygen contents can give very different values."], "caution": "Some of these results are doubtful; see the notes after them.", "substrate": {"formula": "LiB3O5", "space_group": "Pna2_1", "lattice_lengths_A": [8.302, 7.328, 5.168], "face": "(100)", "cells_in_the_ending": 1, "outer_planes_before_relaxing": "O, B at 0.4 Å, BO at 0.7 Å, LiO₂ at 1.2 Å (the cut goes through a plane of O₂, and leaves it partly filled, with O)", "on_the_relaxed_bare_face": "each element's outermost atom lies at a depth of 0.0 Å for O, 0.5 Å for B and 1.2 Å for Li", "hse06_gap_eV": 8.42, "r2scan_rvv10_gap_without_spin_orbit_coupling_eV": 7.15, "spin_orbit_coupling_included": false, "bare_ionisation_energy_eV": 8.87, "bare_electron_affinity_eV": 0.45}, "film": {"formula": "Ni2Si", "space_group": "Pnma", "lattice_lengths_A": [4.913, 3.698, 6.996], "face": "(100)", "cells_in_the_ending": 1, "outer_planes_before_relaxing": "Ni, NiSi at 0.7 Å, NiSi at 1.3 Å, Ni at 2.0 Å", "on_the_relaxed_bare_face": "each element's outermost atom lies at a depth of 0.0 Å for Ni and 0.5 Å for Si", "note": "The lattice lengths are the unstrained crystal's, and the bare levels the strained film's.", "bare_work_function_eV": 4.72}, "fit": "4 cells of Ni₂Si(100) on 3 of LiB₃O₅(100), with [001] along [010], in 113.6 Å² and 390 atoms; the film is strained by +4.8% and +4.7% in the plane and −4.2% along its normal", "values": {"electron_barrier_eV": 3.97, "hole_barrier_eV": 4.45, "work_of_separation_J_per_m2": 0.58, "shortest_distance_across_A": 1.98, "interface_dipole_eV": 0.3}, "standard_errors": {"work_of_separation_J_per_m2": 0.06, "electron_barrier_eV": 0.14, "hole_barrier_eV": 0.14, "interface_dipole_eV": 0.04, "shortest_distance_across_A": 0.03}, "definitions": {"electron_barrier_eV": "The substrate's conduction edge less the Fermi level.", "hole_barrier_eV": "The Fermi level less the substrate's valence edge.", "work_of_separation_J_per_m2": "The energy to part the interface into two relaxed slabs, with the film still strained.", "shortest_distance_across_A": "The shortest distance between an atom of the substrate and one of the film.", "interface_dipole_eV": "How far joining raises the film's levels against the substrate's, from where a common vacuum level puts them.", "standard_errors": "Rough allowances for tied endings, a field in a slab, charge in r²SCAN's bands or a semimetal's gap on the k-mesh. They aren't statistical, and leave out the method's own error."}, "search": ["the learned potential PET-MAD, with D3's dispersion, relaxed 96 placings of 6 pairs of endings, and has a work of separation of 0.66 J/m² for this one", "LiB₃O₅ ends, before relaxing and in one cell of its face, in O, B at 0.4 Å, BO at 0.7 Å, LiO₂ at 1.2 Å (the cut goes through a plane of O₂, and leaves it partly filled, with O)", "Ni₂Si ends, before relaxing and in one cell of its face, in Ni, NiSi at 0.7 Å, NiSi at 1.3 Å, Ni at 2.0 Å"], "other_endings": ["in the same DFT with Ni₂Si ending in Ni, Ni at 0.4 Å, NiSi at 1.1 Å, NiSi at 1.7 Å, which ranks 0.01 J/m² behind: electron barrier 3.68 eV, hole barrier 4.74 eV, dipole +0.37 eV and work of separation 0.69 J/m², with a bare work function of 4.50 eV for Ni₂Si and Ni–O nearest across (its joined cell's furthest atom, of O, moved 0.69 Å)", "in the same DFT with LiB₃O₅ ending in LiO, B at 1.1 Å, O₂ at 1.6 Å, BO at 2.3 Å (the cut goes through a plane of LiO₂, and leaves it partly filled, with LiO), which ranks 0.04 J/m² behind: electron barrier 2.68 eV, hole barrier 5.74 eV, dipole +1.37 eV and work of separation 0.59 J/m², with a bare ionisation energy of 9.09 eV for LiB₃O₅ and Ni–O nearest across (its joined cell's furthest atom, of O, moved 0.86 Å)", "another pair of endings ties with the first, in this ranking or in the potential's alone, so its values could have come first"], "bonding": "shortest distance across 1.98 Å (Ni–O, the film's atom first); contacts within 1.17 times their covalent radii and 0.7 Å of both atoms' shortest: Ni–O 3.5 per nm² at 1.98–2.17 Å, Ni–B 0.9 per nm² at 2.27 Å, Ni–Li 2.6 per nm² at 2.61–2.74 Å", "structure": {"cell_A": [[0.0, 7.328, 0.0], [-15.504, 0.0, 0.0], [0.0, 0.0, 46.08]], "symbols": "O B B O O O Li O B B O Li O O O B B O O B B O O O Li O B B O Li O O O B B O O B B O O O Li O B B O Li O O O B B O O B B O O O Li O B B O Li O O O B B O O B B O O O Li O B B O Li O O O B B O O B B O O O Li O B B O Li O O O B B O O B B O O O Li O B B O Li O O O B B O O B B O O O Li O B B O Li O O O B B O O B B O O O Li O B B O Li O O O B B O O B B O O O Li O B B O Li O O O B B O O B B O O O Li O B B O Li O O O B B O O B B O O O Li O B B O Li O O O B B O O B B O O O Li O B B O Li O O O B B O O B B O O O Li O B B O Li O O O B B O O B B O O O Li O B B O Li O O O B B O Ni Ni Si Si Ni Ni Ni Ni Si Si Ni Ni Ni Ni Si Si Ni Ni Ni Ni Si Si Ni Ni Ni Ni Si Si Ni Ni Ni Ni Si Si Ni Ni Ni Ni Si Si Ni Ni Ni Ni Si Si Ni Ni Ni Ni Si Si Ni Ni Ni Ni Si Si Ni Ni Ni Ni Si Si Ni Ni Ni Ni Si Si Ni Ni Ni Ni Si Si Ni Ni Ni Ni Si Si Ni Ni Ni Ni Si Si Ni Ni Ni Ni Si Si Ni Ni Ni Ni Si Si Ni Ni Ni Ni Si Si Ni Ni Ni Ni Si Si Ni Ni Ni Ni Si Si Ni Ni", "substrate_atoms": 270, "positions_from_the_learned_potential_A": [[-6.66, 0.76, 6.8], [-7.37, 7.09, 7.38], [-6.92, 2.06, 7.27], [-6.08, 3.02, 7.49], [-6.75, 5.86, 7.64], [-8.63, 7.28, 7.89], [-7.58, 4.11, 8.03], [-8.27, 2.29, 7.71], [-8.87, 1.24, 8.34], [-5.92, 6.06, 8.73], [-10.12, 5.12, 9.04], [-5.27, 3.16, 9.16], [-6.07, 7.16, 9.47], [-9.54, 1.46, 9.5], [-8.08, 4.6, 9.94], [-9.1, 5.5, 9.9], [-10.15, 0.37, 10.28], [-9.15, 6.66, 10.62], [-6.55, 2.99, 10.78], [-7.48, 4.08, 11.16], [-6.54, 1.84, 11.49], [-5.53, 0.92, 11.51], [-6.73, 5.17, 11.81], [-8.53, 3.64, 12.07], [-7.76, 6.84, 12.09], [-7.61, 1.47, 12.31], [-8.51, 2.45, 12.72], [-5.92, 4.88, 12.87], [-10.19, 5.86, 13.28], [-5.18, 0.49, 13.5], [-5.95, 3.69, 13.52], [-9.31, 2.15, 13.78], [-8.1, 6.41, 14.08], [-9.12, 5.49, 14.09], [-10.06, 3.25, 14.44], [-9.11, 4.33, 14.79], [-6.53, 0.67, 14.95], [-7.48, 6.91, 15.31], [-6.53, 1.83, 15.65], [-5.52, 2.75, 15.66], [-6.73, 5.82, 15.96], [-8.53, 0.03, 16.22], [-7.76, 4.15, 16.24], [-7.61, 2.2, 16.46], [-8.51, 1.21, 16.87], [-5.92, 6.12, 17.03], [-10.19, 5.13, 17.43], [-5.18, 3.17, 17.65], [-5.95, 7.3, 17.67], [-9.31, 1.51, 17.93], [-8.1, 4.58, 18.24], [-9.12, 5.5, 18.24], [-10.06, 0.42, 18.59], [-9.11, 6.66, 18.95], [-6.53, 2.99, 19.1], [-7.48, 4.08, 19.46], [-6.53, 1.83, 19.8], [-5.52, 0.92, 19.81], [-6.73, 5.17, 20.11], [-8.53, 3.64, 20.37], [-7.76, 6.84, 20.39], [-7.61, 1.47, 20.61], [-8.51, 2.45, 21.02], [-5.92, 4.88, 21.18], [-10.19, 5.86, 21.58], [-5.18, 0.49, 21.8], [-5.95, 3.69, 21.82], [-9.3, 2.17, 22.09], [-8.12, 6.42, 22.34], [-9.13, 5.49, 22.37], [-10.06, 3.25, 22.72], [-9.14, 4.36, 23.12], [-6.59, 0.69, 23.27], [-7.64, 7.0, 23.56], [-6.54, 1.85, 23.96], [-5.5, 2.72, 23.96], [-7.11, 5.91, 24.4], [-8.75, 0.26, 24.31], [-7.93, 4.17, 24.7], [-7.56, 2.25, 24.83], [-8.55, 1.34, 25.08], [-6.4, 6.13, 25.51], [-10.79, 5.04, 26.1], [-5.25, 3.13, 25.97], [-6.15, 0.08, 25.98], [-9.36, 1.49, 26.21], [-8.68, 4.2, 26.59], [-9.5, 5.24, 26.65], [-9.92, 0.26, 26.45], [-9.11, 6.57, 26.9], [-1.49, 0.76, 6.8], [-2.2, 7.09, 7.38], [-1.75, 2.06, 7.27], [-0.91, 3.02, 7.49], [-1.58, 5.86, 7.64], [-3.46, 7.28, 7.89], [-2.41, 4.11, 8.03], [-3.11, 2.29, 7.71], [-3.7, 1.24, 8.34], [-0.75, 6.06, 8.73], [-4.95, 5.12, 9.04], [-0.1, 3.16, 9.16], [-0.91, 7.16, 9.47], [-4.37, 1.46, 9.5], [-2.91, 4.6, 9.94], [-3.93, 5.5, 9.9], [-4.98, 0.37, 10.28], [-3.98, 6.66, 10.62], [-1.39, 2.99, 10.78], [-2.31, 4.08, 11.16], [-1.38, 1.84, 11.49], [-0.36, 0.92, 11.51], [-1.56, 5.17, 11.81], [-3.37, 3.64, 12.07], [-2.59, 6.84, 12.09], [-2.44, 1.47, 12.31], [-3.34, 2.45, 12.72], [-0.76, 4.88, 12.87], [-5.02, 5.86, 13.28], [-0.01, 0.49, 13.5], [-0.78, 3.69, 13.52], [-4.14, 2.15, 13.78], [-2.94, 6.41, 14.08], [-3.95, 5.49, 14.09], [-4.89, 3.25, 14.44], [-3.95, 4.33, 14.79], [-1.36, 0.67, 14.95], [-2.31, 6.91, 15.31], [-1.37, 1.83, 15.65], [-0.35, 2.75, 15.66], [-1.56, 5.82, 15.96], [-3.37, 0.03, 16.22], [-2.59, 4.15, 16.24], [-2.44, 2.2, 16.46], [-3.34, 1.21, 16.87], [-0.76, 6.12, 17.03], [-5.02, 5.13, 17.43], [-0.01, 3.17, 17.65], [-0.78, 7.3, 17.67], [-4.14, 1.51, 17.93], [-2.94, 4.58, 18.24], [-3.95, 5.5, 18.24], [-4.89, 0.42, 18.59], [-3.95, 6.66, 18.95], [-1.36, 2.99, 19.1], [-2.31, 4.08, 19.46], [-1.37, 1.83, 19.8], [-0.35, 0.92, 19.81], [-1.56, 5.17, 20.11], [-3.37, 3.64, 20.37], [-2.59, 6.84, 20.39], [-2.44, 1.47, 20.61], [-3.34, 2.45, 21.02], [-0.76, 4.88, 21.18], [-5.02, 5.86, 21.58], [-0.01, 0.49, 21.8], [-0.78, 3.69, 21.82], [-4.13, 2.17, 22.09], [-2.93, 6.38, 22.43], [-3.97, 5.49, 22.41], [-4.9, 3.25, 22.73], [-4.0, 4.35, 23.15], [-1.39, 0.63, 23.36], [-2.4, 6.92, 23.66], [-1.36, 1.82, 24.02], [-0.34, 2.72, 23.97], [-1.82, 5.8, 24.49], [-3.5, 0.14, 24.45], [-2.87, 4.14, 24.8], [-2.39, 2.2, 24.89], [-3.37, 1.27, 25.16], [-1.03, 6.02, 25.55], [-5.81, 5.05, 26.1], [-15.38, 3.12, 26.04], [-0.82, 7.28, 26.07], [-4.25, 1.47, 26.21], [-3.76, 4.17, 26.73], [-4.57, 5.22, 26.77], [-4.89, 0.27, 26.48], [-4.15, 6.56, 26.99], [-11.82, 0.76, 6.8], [-12.54, 7.09, 7.38], [-12.09, 2.06, 7.27], [-11.25, 3.02, 7.49], [-11.92, 5.86, 7.64], [-13.79, 7.28, 7.89], [-12.75, 4.11, 8.03], [-13.44, 2.29, 7.71], [-14.04, 1.24, 8.34], [-11.08, 6.06, 8.73], [-15.29, 5.12, 9.04], [-10.44, 3.16, 9.16], [-11.24, 7.16, 9.47], [-14.71, 1.46, 9.5], [-13.24, 4.6, 9.94], [-14.27, 5.5, 9.9], [-15.32, 0.37, 10.28], [-14.32, 6.66, 10.62], [-11.72, 2.99, 10.78], [-12.65, 4.08, 11.16], [-11.71, 1.84, 11.49], [-10.7, 0.92, 11.51], [-11.89, 5.17, 11.81], [-13.7, 3.64, 12.07], [-12.93, 6.84, 12.09], [-12.78, 1.47, 12.31], [-13.68, 2.45, 12.72], [-11.09, 4.88, 12.87], [-15.36, 5.86, 13.28], [-10.34, 0.49, 13.5], [-11.12, 3.69, 13.52], [-14.48, 2.15, 13.78], [-13.27, 6.41, 14.08], [-14.29, 5.49, 14.09], [-15.23, 3.25, 14.44], [-14.28, 4.33, 14.79], [-11.7, 0.67, 14.95], [-12.65, 6.91, 15.31], [-11.7, 1.83, 15.65], [-10.69, 2.75, 15.66], [-11.89, 5.82, 15.96], [-13.7, 0.03, 16.22], [-12.93, 4.15, 16.24], [-12.78, 2.2, 16.46], [-13.68, 1.21, 16.87], [-11.09, 6.12, 17.03], [-15.36, 5.13, 17.43], [-10.34, 3.17, 17.65], [-11.12, 7.3, 17.67], [-14.48, 1.51, 17.93], [-13.27, 4.58, 18.24], [-14.29, 5.5, 18.24], [-15.23, 0.42, 18.59], [-14.28, 6.66, 18.95], [-11.7, 2.99, 19.1], [-12.65, 4.08, 19.46], [-11.7, 1.83, 19.8], [-10.69, 0.92, 19.81], [-11.89, 5.17, 20.11], [-13.7, 3.64, 20.37], [-12.93, 6.84, 20.39], [-12.78, 1.47, 20.61], [-13.68, 2.45, 21.02], [-11.09, 4.88, 21.18], [-15.36, 5.86, 21.58], [-10.34, 0.49, 21.8], [-11.12, 3.69, 21.82], [-14.47, 2.17, 22.09], [-13.26, 6.38, 22.37], [-14.3, 5.48, 22.38], [-15.24, 3.24, 22.73], [-14.32, 4.35, 23.14], [-11.73, 0.67, 23.28], [-12.76, 6.97, 23.58], [-11.68, 1.84, 23.96], [-10.66, 2.73, 23.96], [-12.19, 5.88, 24.44], [-13.87, 0.22, 24.33], [-13.04, 4.14, 24.66], [-12.71, 2.22, 24.83], [-13.69, 1.3, 25.09], [-11.45, 6.1, 25.53], [-0.3, 4.97, 26.09], [-10.33, 3.14, 26.01], [-11.2, 0.04, 26.03], [-14.5, 1.46, 26.21], [-13.65, 4.22, 26.67], [-14.51, 5.23, 26.64], [-15.04, 0.22, 26.49], [-14.18, 6.56, 26.87], [-2.75, 0.38, 39.28], [-2.74, 3.0, 38.83], [-2.75, 5.39, 38.8], [-4.68, 1.71, 38.57], [-4.69, 6.67, 38.22], [-4.68, 4.23, 37.89], [-2.74, 1.28, 37.11], [-2.75, 6.07, 36.61], [-2.74, 3.7, 36.6], [-4.68, 0.05, 36.06], [-4.68, 2.42, 36.01], [-4.69, 4.92, 35.47], [-2.75, 0.55, 34.84], [-2.75, 3.1, 34.37], [-2.75, 5.49, 34.25], [-4.68, 1.83, 33.77], [-4.68, 6.77, 33.66], [-4.69, 4.24, 33.18], [-2.74, 1.31, 32.53], [-2.8, 6.13, 32.03], [-2.74, 3.75, 31.99], [-4.71, 0.03, 31.38], [-4.69, 2.43, 31.43], [-4.74, 4.93, 30.85], [-2.75, 0.59, 30.16], [-2.73, 3.02, 29.86], [-2.72, 5.42, 29.62], [-4.68, 1.77, 29.27], [-4.66, 6.71, 29.09], [-4.53, 4.09, 28.63], [-6.63, 0.38, 39.28], [-6.62, 3.0, 38.83], [-6.62, 5.39, 38.8], [-8.56, 1.71, 38.57], [-8.56, 6.67, 38.22], [-8.56, 4.23, 37.89], [-6.62, 1.28, 37.11], [-6.62, 6.07, 36.61], [-6.62, 3.7, 36.6], [-8.56, 0.05, 36.06], [-8.56, 2.42, 36.01], [-8.56, 4.92, 35.47], [-6.63, 0.55, 34.84], [-6.62, 3.1, 34.37], [-6.62, 5.49, 34.25], [-8.56, 1.83, 33.77], [-8.56, 6.77, 33.66], [-8.57, 4.24, 33.16], [-6.63, 1.29, 32.52], [-6.64, 6.1, 32.03], [-6.63, 3.72, 31.98], [-8.57, 0.02, 31.37], [-8.57, 2.43, 31.39], [-8.54, 4.91, 30.82], [-6.64, 0.61, 30.11], [-6.59, 3.11, 29.79], [-6.62, 5.45, 29.45], [-8.56, 1.82, 29.22], [-8.58, 6.74, 29.08], [-8.56, 4.11, 28.58], [-10.5, 0.38, 39.28], [-10.5, 3.0, 38.83], [-10.5, 5.39, 38.8], [-12.43, 1.71, 38.57], [-12.44, 6.67, 38.22], [-12.43, 4.23, 37.89], [-10.49, 1.28, 37.11], [-10.5, 6.07, 36.61], [-10.5, 3.7, 36.6], [-12.44, 0.05, 36.06], [-12.43, 2.42, 36.01], [-12.44, 4.92, 35.47], [-10.5, 0.55, 34.84], [-10.5, 3.1, 34.37], [-10.5, 5.49, 34.25], [-12.44, 1.83, 33.77], [-12.44, 6.77, 33.66], [-12.43, 4.25, 33.16], [-10.49, 1.27, 32.53], [-10.5, 6.08, 31.99], [-10.5, 3.7, 31.96], [-12.41, 0.05, 31.42], [-12.43, 2.39, 31.42], [-12.41, 4.81, 30.77], [-10.49, 0.67, 30.11], [-10.58, 3.13, 29.74], [-10.5, 5.46, 29.54], [-12.45, 1.79, 29.2], [-12.43, 6.71, 29.2], [-12.66, 4.11, 28.47], [-14.38, 0.38, 39.28], [-14.37, 3.0, 38.83], [-14.37, 5.39, 38.8], [-0.81, 1.71, 38.57], [-0.81, 6.67, 38.22], [-0.81, 4.23, 37.89], [-14.37, 1.28, 37.11], [-14.38, 6.07, 36.61], [-14.37, 3.7, 36.6], [-0.81, 0.05, 36.06], [-0.81, 2.42, 36.01], [-0.81, 4.92, 35.47], [-14.38, 0.55, 34.84], [-14.37, 3.1, 34.37], [-14.38, 5.49, 34.25], [-0.81, 1.83, 33.77], [-0.81, 6.77, 33.66], [-0.81, 4.2, 33.22], [-14.39, 1.29, 32.53], [-14.3, 6.11, 32.02], [-14.37, 3.73, 31.99], [-0.8, 0.09, 31.45], [-0.8, 2.46, 31.4], [-0.81, 5.03, 31.01], [-14.36, 0.6, 30.15], [-14.36, 3.03, 29.84], [-14.4, 5.43, 29.64], [-0.8, 1.76, 29.21], [-0.81, 6.71, 29.23], [-0.8, 4.11, 28.84]], "relaxed_positions_A": [[-6.66, 0.76, 6.8], [-7.37, 7.09, 7.38], [-6.92, 2.06, 7.27], [-6.08, 3.02, 7.49], [-6.75, 5.86, 7.64], [-8.63, 7.28, 7.89], [-7.58, 4.11, 8.03], [-8.27, 2.29, 7.71], [-8.87, 1.24, 8.34], [-5.92, 6.06, 8.73], [-10.12, 5.12, 9.04], [-5.27, 3.16, 9.16], [-6.07, 7.16, 9.47], [-9.54, 1.46, 9.5], [-8.08, 4.6, 9.94], [-9.1, 5.5, 9.9], [-10.15, 0.37, 10.28], [-9.15, 6.66, 10.62], [-6.55, 2.99, 10.78], [-7.48, 4.08, 11.16], [-6.54, 1.84, 11.49], [-5.53, 0.92, 11.51], [-6.73, 5.17, 11.81], [-8.53, 3.64, 12.07], [-7.76, 6.84, 12.09], [-7.61, 1.47, 12.31], [-8.51, 2.45, 12.72], [-5.92, 4.88, 12.87], [-10.19, 5.86, 13.28], [-5.18, 0.49, 13.5], [-5.95, 3.69, 13.52], [-9.31, 2.15, 13.78], [-8.1, 6.41, 14.08], [-9.12, 5.49, 14.09], [-10.06, 3.25, 14.44], [-9.11, 4.33, 14.79], [-6.53, 0.67, 14.95], [-7.48, 6.91, 15.31], [-6.53, 1.83, 15.65], [-5.52, 2.75, 15.66], [-6.73, 5.82, 15.96], [-8.53, 0.03, 16.22], [-7.76, 4.15, 16.24], [-7.61, 2.2, 16.46], [-8.51, 1.21, 16.87], [-5.92, 6.12, 17.03], [-10.19, 5.13, 17.43], [-5.18, 3.17, 17.65], [-5.95, 7.3, 17.67], [-9.31, 1.51, 17.93], [-8.1, 4.58, 18.24], [-9.12, 5.5, 18.24], [-10.06, 0.42, 18.59], [-9.11, 6.66, 18.95], [-6.53, 2.99, 19.1], [-7.48, 4.08, 19.46], [-6.53, 1.83, 19.8], [-5.52, 0.92, 19.81], [-6.73, 5.17, 20.11], [-8.53, 3.64, 20.37], [-7.76, 6.84, 20.39], [-7.61, 1.47, 20.61], [-8.51, 2.45, 21.02], [-5.92, 4.88, 21.18], [-10.19, 5.86, 21.58], [-5.18, 0.49, 21.8], [-5.95, 3.69, 21.82], [-9.3, 2.16, 22.07], [-8.13, 6.43, 22.35], [-9.13, 5.49, 22.38], [-10.07, 3.25, 22.73], [-9.13, 4.35, 23.11], [-6.6, 0.69, 23.28], [-7.65, 7.02, 23.58], [-6.56, 1.86, 23.97], [-5.51, 2.72, 23.97], [-7.14, 5.91, 24.42], [-8.77, 0.28, 24.32], [-8.0, 4.17, 24.74], [-7.6, 2.28, 24.82], [-8.61, 1.38, 25.08], [-6.4, 6.13, 25.52], [-10.66, 5.04, 25.99], [-5.22, 3.12, 25.97], [-6.15, 0.08, 25.99], [-9.4, 1.53, 26.2], [-8.61, 4.26, 26.7], [-9.44, 5.29, 26.62], [-9.94, 0.27, 26.45], [-9.11, 6.62, 26.91], [-1.49, 0.76, 6.8], [-2.2, 7.09, 7.38], [-1.75, 2.06, 7.27], [-0.91, 3.02, 7.49], [-1.58, 5.86, 7.64], [-3.46, 7.28, 7.89], [-2.41, 4.11, 8.03], [-3.11, 2.29, 7.71], [-3.7, 1.24, 8.34], [-0.75, 6.06, 8.73], [-4.95, 5.12, 9.04], [-0.1, 3.16, 9.16], [-0.91, 7.16, 9.47], [-4.37, 1.46, 9.5], [-2.91, 4.6, 9.94], [-3.93, 5.5, 9.9], [-4.98, 0.37, 10.28], [-3.98, 6.66, 10.62], [-1.39, 2.99, 10.78], [-2.31, 4.08, 11.16], [-1.38, 1.84, 11.49], [-0.36, 0.92, 11.51], [-1.56, 5.17, 11.81], [-3.37, 3.64, 12.07], [-2.59, 6.84, 12.09], [-2.44, 1.47, 12.31], [-3.34, 2.45, 12.72], [-0.76, 4.88, 12.87], [-5.02, 5.86, 13.28], [-0.01, 0.49, 13.5], [-0.78, 3.69, 13.52], [-4.14, 2.15, 13.78], [-2.94, 6.41, 14.08], [-3.95, 5.49, 14.09], [-4.89, 3.25, 14.44], [-3.95, 4.33, 14.79], [-1.36, 0.67, 14.95], [-2.31, 6.91, 15.31], [-1.37, 1.83, 15.65], [-0.35, 2.75, 15.66], [-1.56, 5.82, 15.96], [-3.37, 0.03, 16.22], [-2.59, 4.15, 16.24], [-2.44, 2.2, 16.46], [-3.34, 1.21, 16.87], [-0.76, 6.12, 17.03], [-5.02, 5.13, 17.43], [-0.01, 3.17, 17.65], [-0.78, 7.3, 17.67], [-4.14, 1.51, 17.93], [-2.94, 4.58, 18.24], [-3.95, 5.5, 18.24], [-4.89, 0.42, 18.59], [-3.95, 6.66, 18.95], [-1.36, 2.99, 19.1], [-2.31, 4.08, 19.46], [-1.37, 1.83, 19.8], [-0.35, 0.92, 19.81], [-1.56, 5.17, 20.11], [-3.37, 3.64, 20.37], [-2.59, 6.84, 20.39], [-2.44, 1.47, 20.61], [-3.34, 2.45, 21.02], [-0.76, 4.88, 21.18], [-5.02, 5.86, 21.58], [-0.01, 0.49, 21.8], [-0.78, 3.69, 21.82], [-4.14, 2.16, 22.09], [-2.93, 6.38, 22.44], [-3.96, 5.48, 22.42], [-4.9, 3.25, 22.74], [-4.0, 4.34, 23.16], [-1.36, 0.6, 23.36], [-2.34, 6.87, 23.68], [-1.33, 1.79, 24.02], [-0.34, 2.7, 23.93], [-1.69, 5.74, 24.43], [-3.42, 0.05, 24.52], [-2.71, 4.09, 24.89], [-2.38, 2.16, 24.89], [-3.32, 1.2, 25.19], [-0.84, 5.96, 25.45], [-5.79, 5.05, 26.08], [-14.41, 2.87, 27.4], [-0.75, 7.21, 26.03], [-4.23, 1.44, 26.21], [-3.76, 4.16, 26.8], [-4.57, 5.22, 26.8], [-4.89, 0.26, 26.51], [-4.18, 6.55, 27.06], [-11.82, 0.76, 6.8], [-12.54, 7.09, 7.38], [-12.09, 2.06, 7.27], [-11.25, 3.02, 7.49], [-11.92, 5.86, 7.64], [-13.79, 7.28, 7.89], [-12.75, 4.11, 8.03], [-13.44, 2.29, 7.71], [-14.04, 1.24, 8.34], [-11.08, 6.06, 8.73], [-15.29, 5.12, 9.04], [-10.44, 3.16, 9.16], [-11.24, 7.16, 9.47], [-14.71, 1.46, 9.5], [-13.24, 4.6, 9.94], [-14.27, 5.5, 9.9], [-15.32, 0.37, 10.28], [-14.32, 6.66, 10.62], [-11.72, 2.99, 10.78], [-12.65, 4.08, 11.16], [-11.71, 1.84, 11.49], [-10.7, 0.92, 11.51], [-11.89, 5.17, 11.81], [-13.7, 3.64, 12.07], [-12.93, 6.84, 12.09], [-12.78, 1.47, 12.31], [-13.68, 2.45, 12.72], [-11.09, 4.88, 12.87], [-15.36, 5.86, 13.28], [-10.34, 0.49, 13.5], [-11.12, 3.69, 13.52], [-14.48, 2.15, 13.78], [-13.27, 6.41, 14.08], [-14.29, 5.49, 14.09], [-15.23, 3.25, 14.44], [-14.28, 4.33, 14.79], [-11.7, 0.67, 14.95], [-12.65, 6.91, 15.31], [-11.7, 1.83, 15.65], [-10.69, 2.75, 15.66], [-11.89, 5.82, 15.96], [-13.7, 0.03, 16.22], [-12.93, 4.15, 16.24], [-12.78, 2.2, 16.46], [-13.68, 1.21, 16.87], [-11.09, 6.12, 17.03], [-15.36, 5.13, 17.43], [-10.34, 3.17, 17.65], [-11.12, 7.3, 17.67], [-14.48, 1.51, 17.93], [-13.27, 4.58, 18.24], [-14.29, 5.5, 18.24], [-15.23, 0.42, 18.59], [-14.28, 6.66, 18.95], [-11.7, 2.99, 19.1], [-12.65, 4.08, 19.46], [-11.7, 1.83, 19.8], [-10.69, 0.92, 19.81], [-11.89, 5.17, 20.11], [-13.7, 3.64, 20.37], [-12.93, 6.84, 20.39], [-12.78, 1.47, 20.61], [-13.68, 2.45, 21.02], [-11.09, 4.88, 21.18], [-15.36, 5.86, 21.58], [-10.34, 0.49, 21.8], [-11.12, 3.69, 21.82], [-14.48, 2.15, 22.07], [-13.26, 6.39, 22.37], [-14.29, 5.48, 22.38], [-15.25, 3.23, 22.74], [-14.3, 4.33, 23.1], [-11.73, 0.66, 23.29], [-12.76, 6.97, 23.59], [-11.68, 1.84, 23.97], [-10.66, 2.72, 23.94], [-12.2, 5.87, 24.42], [-13.88, 0.22, 24.33], [-13.12, 4.14, 24.69], [-12.74, 2.24, 24.8], [-13.72, 1.33, 25.07], [-11.41, 6.08, 25.49], [-0.0, 4.96, 25.89], [-10.29, 3.15, 26.73], [-11.21, 0.02, 26.02], [-14.49, 1.47, 26.21], [-13.41, 4.32, 26.79], [-14.34, 5.26, 26.62], [-15.0, 0.2, 26.49], [-14.13, 6.59, 26.94], [-2.72, 0.42, 39.4], [-2.71, 3.05, 38.95], [-2.71, 5.43, 38.93], [-4.65, 1.75, 38.7], [-4.66, 6.72, 38.35], [-4.65, 4.27, 38.02], [-2.71, 1.33, 37.24], [-2.72, 6.12, 36.74], [-2.71, 3.74, 36.73], [-4.65, 0.1, 36.19], [-4.65, 2.47, 36.13], [-4.66, 4.96, 35.59], [-2.72, 0.59, 34.97], [-2.71, 3.15, 34.5], [-2.72, 5.53, 34.38], [-4.65, 1.87, 33.9], [-4.65, 6.81, 33.78], [-4.66, 4.29, 33.28], [-2.7, 1.32, 32.63], [-2.79, 6.11, 32.15], [-2.71, 3.75, 32.12], [-4.69, 0.01, 31.49], [-4.67, 2.44, 31.58], [-4.72, 4.92, 30.91], [-2.73, 0.53, 30.25], [-2.72, 2.96, 30.04], [-2.68, 5.37, 29.69], [-4.66, 1.75, 29.4], [-4.64, 6.68, 29.18], [-4.51, 4.02, 28.72], [-6.59, 0.42, 39.4], [-6.59, 3.05, 38.95], [-6.59, 5.43, 38.93], [-8.53, 1.75, 38.7], [-8.53, 6.72, 38.35], [-8.53, 4.27, 38.02], [-6.59, 1.33, 37.24], [-6.59, 6.12, 36.74], [-6.59, 3.74, 36.73], [-8.53, 0.1, 36.19], [-8.53, 2.47, 36.13], [-8.53, 4.96, 35.59], [-6.59, 0.59, 34.97], [-6.59, 3.15, 34.5], [-6.59, 5.53, 34.38], [-8.53, 1.87, 33.9], [-8.53, 6.81, 33.78], [-8.53, 4.28, 33.27], [-6.61, 1.28, 32.62], [-6.62, 6.08, 32.14], [-6.6, 3.72, 32.09], [-8.54, 0.01, 31.49], [-8.55, 2.44, 31.52], [-8.56, 4.92, 30.9], [-6.6, 0.55, 30.2], [-6.55, 3.06, 29.95], [-6.6, 5.4, 29.51], [-8.51, 1.83, 29.34], [-8.57, 6.73, 29.21], [-8.47, 4.09, 28.68], [-10.47, 0.42, 39.4], [-10.46, 3.05, 38.95], [-10.47, 5.43, 38.93], [-12.4, 1.75, 38.7], [-12.41, 6.72, 38.35], [-12.4, 4.27, 38.02], [-10.46, 1.33, 37.24], [-10.47, 6.12, 36.74], [-10.46, 3.74, 36.73], [-12.4, 0.1, 36.19], [-12.4, 2.47, 36.13], [-12.41, 4.96, 35.59], [-10.47, 0.59, 34.97], [-10.47, 3.15, 34.5], [-10.47, 5.53, 34.38], [-12.41, 1.87, 33.9], [-12.41, 6.81, 33.78], [-12.39, 4.28, 33.29], [-10.46, 1.29, 32.65], [-10.46, 6.09, 32.14], [-10.46, 3.72, 32.07], [-12.38, 0.04, 31.53], [-12.38, 2.42, 31.53], [-12.38, 4.89, 30.93], [-10.47, 0.63, 30.24], [-10.48, 3.11, 29.89], [-10.51, 5.42, 29.56], [-12.38, 1.85, 29.31], [-12.42, 6.74, 29.31], [-12.48, 4.17, 28.64], [-14.35, 0.42, 39.4], [-14.34, 3.05, 38.95], [-14.34, 5.43, 38.93], [-0.78, 1.75, 38.7], [-0.78, 6.72, 38.35], [-0.77, 4.27, 38.02], [-14.34, 1.33, 37.24], [-14.35, 6.12, 36.74], [-14.34, 3.74, 36.73], [-0.78, 0.1, 36.19], [-0.77, 2.47, 36.13], [-0.78, 4.96, 35.59], [-14.35, 0.59, 34.97], [-14.34, 3.15, 34.5], [-14.34, 5.53, 34.38], [-0.78, 1.87, 33.9], [-0.78, 6.81, 33.78], [-0.77, 4.23, 33.34], [-14.33, 1.31, 32.64], [-14.28, 6.12, 32.16], [-14.32, 3.75, 32.13], [-0.78, 0.08, 31.56], [-0.74, 2.47, 31.55], [-0.78, 5.06, 31.13], [-14.34, 0.58, 30.27], [-14.3, 3.03, 30.01], [-14.37, 5.42, 29.71], [-0.78, 1.75, 29.36], [-0.78, 6.7, 29.33], [-0.78, 4.05, 29.02]], "largest_force_eV_per_A": 0.045}, "notes_on_the_results": {"warnings": ["LiB₃O₅'s bare levels, and so the dipole, are those of its partly filled plane, and may be far from a real surface's. So may the line-up, where the crystals hardly bond.", "The joined cell has rearranged, moving an atom of Li in LiB₃O₅ by 1.8 Å, and another search could end elsewhere."]}, "run_times": ["structure search with the learned potential PET-MAD and D3 (390 atoms): 3,189 s on 16 vCPUs (Intel Xeon).", "r²SCAN+rVV10 potentials and edges of a bulk crystal in our DFT code (36 atoms): 8 s on 16 vCPUs (AMD EPYC).", "HSE06 band edges of a bulk crystal in our DFT code (36 atoms): 11 s on 60 vCPUs (AMD EPYC).", "r²SCAN+rVV10 relaxation of a slab in our DFT code, 8 runs (120 to 390 atoms): 250 to 3,763 s each on 16 vCPUs (AMD EPYC, Intel Xeon).", "r²SCAN+rVV10 single point of a slab in our DFT code, 3 runs (390 atoms): 276 to 486 s each on 60 vCPUs (AMD EPYC, Intel Xeon).", "r²SCAN+rVV10 single point of a slab in our DFT code, 4 runs (120 to 270 atoms): 121 to 342 s each on 16 vCPUs (Intel Xeon)."]}